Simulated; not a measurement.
{"material": "P2₁/m V₂O₅(001) on R-3m GeSb₂Te₄(0001)", "family": "junctions of semiconductors and insulators", "design": {"substrate": "GeSb2Te4", "film": "V2O5", "fit": 1}, "method": "One abrupt interface between two stoichiometric slabs in vacuum, at 0 K, with the film strained to the substrate. Indices are on the axes of each space group's standard setting. Each crystal was relaxed beforehand in r²SCAN+rVV10 in VASP. The learned potential PET-MAD ranked its faces and endings, and with D3 chose the arrangement, and but for magnetic metals and some other magnets set the film's thinning and inner displacements and each slab's far face, which DFT holds as they are. r²SCAN+rVV10 in our DFT code (PAW, 480 eV, dipole correction) relaxed up to 6 Å on each side of the interface, and the same atoms of each slab alone, for up to three pairs of endings. The values are those of the pair with the highest work of separation less the cost of its two cuts, which is the potential's less what the bare slabs gain in DFT. Band edges are those of the unstrained bulk crystals in HSE06, plus any spin–orbit shift, lined up by the atoms' potentials in each slab's middle, and followed to the interface along any field there. The spin–orbit shifts of GeSb₂Te₄ are HSE06's own, on that build. They're how far the whole zone's edges move, against the mean potential, when the coupling is turned on.", "check_against_measurements": {"summary": "The valence offsets were compared with published measurements on 103 pairs, whatever face was measured, and the conduction offsets on 40, many of them derived from measured gaps. They were 0.91 and 0.93 eV off (root mean square). Half of the valence offsets were within 0.38 eV, but 19 missed by over 1 eV, and the worst by 3.9 eV. Sorted afterwards, those with a face that is said to be made neutral by a partly filled plane, or with a warning of a field, did no better than predicting no change, and those with a gap of over 6 eV were about 1.2 eV off. The work and the dipole are unchecked. About a fifth of the library was added after this comparison: most of its magnets, ordered alloys and semimetals, every crystal of over 24 atoms, and those with Pr, Nd or a noble gas.", "properties": {"valence offset": {"bar": "missed, with a mean error in a change of 0.92 eV, against a bar of 0.35 and 1.76 for predicting no change", "least_change_taken_as_resolved": "0.95 eV"}, "conduction offset": {"bar": "missed, with a mean error in a change of 0.70 eV, against a bar of 0.35 and 1.42 for predicting no change", "least_change_taken_as_resolved": "0.95 eV"}}}, "known_limit": "Our DFT code often warns that a k-mesh, which is shifted off Γ, lacks the crystal's symmetry. For 107 bulk crystals with that warning, the HSE06 gaps were within 0.1 eV of VASP's. Its effect on the slabs is untested.", "warnings": ["GeSb₂Te₄ is a small ordered cell, which stands for a crystal whose mixed atoms are usually disordered. Its gap and band edges may differ from a random one's by a few tenths of an eV.", "Nothing tests how far the two crystals would react in time, or whether this interface could be grown. Other faces, endings or oxygen contents can give very different values."], "caution": "Some of these results are doubtful; see the notes after them.", "substrate": {"formula": "GeSb2Te4", "space_group": "R-3m", "lattice_lengths_A": [4.26, 4.26, 41.25], "face": "(0001)", "cells_in_the_ending": 1, "outer_planes_before_relaxing": "Te, Sb at 1.7 Å", "on_the_relaxed_bare_face": "each element's outermost atom lies at a depth of 0.0 Å for Te, 1.7 Å for Sb and 5.4 Å for Ge", "hse06_gap_eV": 0.12, "r2scan_rvv10_gap_without_spin_orbit_coupling_eV": 0.31, "spin_orbit_coupling_included": true, "bare_ionisation_energy_eV": 4.57, "bare_electron_affinity_eV": 4.44}, "film": {"formula": "V2O5", "space_group": "P2_1/m", "lattice_lengths_A": [6.248, 3.549, 6.996], "face": "(001)", "cells_in_the_ending": 1, "outer_planes_before_relaxing": "O, VO at 1.5 Å, O₂ at 2.2 Å, V at 2.8 Å", "on_the_relaxed_bare_face": "each element's outermost atom lies at a depth of 0.0 Å for O and 1.5 Å for V", "note": "The lattice lengths are the unstrained crystal's, and the bare levels the strained film's.", "hse06_gap_eV": 2.83, "r2scan_rvv10_gap_without_spin_orbit_coupling_eV": 1.75, "spin_orbit_coupling_included": false, "bare_ionisation_energy_eV": 9.78, "bare_electron_affinity_eV": 6.95}, "fit": "2 cells of V₂O₅(001) on 3 of GeSb₂Te₄(0001), with [1-10] along [10-10], in 47.1 Å² and 126 atoms; the film is strained by +4.0% and +2.3% in the plane and −2.1% along its normal", "values": {"valence_offset_eV": -2.72, "conduction_offset_eV": -0.01, "work_of_separation_J_per_m2": 0.36, "shortest_distance_across_A": 2.91, "interface_dipole_eV": 2.5, "alignment": "between types I and II, as the two conduction edges are nearly level"}, "standard_errors": {"valence_offset_eV": 0.2, "conduction_offset_eV": 0.2, "interface_dipole_eV": 0.2}, "definitions": {"valence_offset_eV": "The film's valence edge less the substrate's.", "conduction_offset_eV": "The film's conduction edge less the substrate's.", "work_of_separation_J_per_m2": "The energy to part the interface into two relaxed slabs, with the film still strained.", "shortest_distance_across_A": "The shortest distance between an atom of the substrate and one of the film.", "interface_dipole_eV": "How far joining raises the film's levels against the substrate's, from where a common vacuum level puts them.", "standard_errors": "Rough allowances for tied endings, a field in a slab, charge in r²SCAN's bands or a semimetal's gap on the k-mesh. They aren't statistical, and leave out the method's own error."}, "search": ["the learned potential PET-MAD, with D3's dispersion, relaxed 32 placings, and has a work of separation of 0.47 J/m² for this one", "GeSb₂Te₄ ends, before relaxing and in one cell of its face, in Te, Sb at 1.7 Å", "V₂O₅ ends, before relaxing and in one cell of its face, in O, VO at 1.5 Å, O₂ at 2.2 Å, V at 2.8 Å"], "other_endings": [], "bonding": "shortest distance across 2.91 Å (O–Te, the film's atom first); contacts within 1.17 times their covalent radii and 0.7 Å of both atoms' shortest: none", "structure": {"cell_A": [[0.0, 7.378, 0.0], [-6.39, -3.689, 0.0], [0.0, 0.0, 60.48]], "symbols": "Te Sb Te Ge Te Sb Te Te Sb Te Ge Te Sb Te Te Sb Te Ge Te Sb Te Te Sb Te Ge Te Sb Te Te Sb Te Ge Te Sb Te Te Sb Te Ge Te Sb Te O O V O O V O O V O O V O O O O V O O V O O V O O V O O O O V O O V O O V O O V O O O O V O O V O O V O O V O O O O V O O V O O V O O V O O O O V O O V O O V O O V O O", "substrate_atoms": 42, "positions_from_the_learned_potential_A": [[-4.26, 2.46, 6.77], [-2.12, 1.23, 8.47], [-4.26, 0.0, 10.48], [-4.26, 2.46, 12.14], [-2.13, 1.23, 13.83], [-2.13, 3.69, 15.83], [-4.26, 2.46, 17.53], [-2.13, 1.23, 20.49], [-4.26, 0.0, 22.19], [-4.26, 2.46, 24.2], [-2.13, 1.23, 25.89], [-2.14, 3.71, 27.5], [-4.27, 2.43, 29.57], [-2.15, 1.23, 31.29], [-6.39, -1.23, 6.77], [-4.25, 4.92, 8.47], [-6.39, -3.69, 10.48], [-6.39, -1.23, 12.14], [-4.26, 4.92, 13.83], [-4.26, -0.0, 15.83], [-6.39, -1.23, 17.53], [-4.26, -2.46, 20.49], [-6.39, -3.69, 22.19], [-6.39, -1.23, 24.2], [-4.26, -2.46, 25.89], [-4.26, -0.0, 27.52], [-0.04, 2.45, 29.55], [-4.28, -2.42, 31.15], [-2.13, 6.15, 6.77], [-6.38, 1.23, 8.47], [-2.13, 3.69, 10.48], [-2.13, 6.15, 12.14], [-0.0, 4.92, 13.83], [-0.0, 7.38, 15.83], [-2.13, 6.15, 17.53], [-0.0, 4.92, 20.49], [-2.13, 3.69, 22.19], [-2.13, -1.23, 24.2], [-0.0, 4.92, 25.89], [-6.37, 3.69, 27.48], [-2.14, -1.23, 29.58], [-6.38, 1.18, 31.24], [-2.16, 1.25, 53.71], [-0.09, 4.98, 52.32], [-2.36, 1.6, 52.21], [-0.73, 2.46, 51.62], [-1.35, -0.12, 51.54], [-0.54, 5.99, 50.94], [-5.28, 2.91, 50.6], [-2.61, 2.03, 49.99], [-0.96, 2.63, 49.66], [-0.14, 1.36, 49.08], [-0.77, 6.17, 48.98], [-5.53, 3.33, 48.39], [-1.41, 3.66, 48.28], [-2.11, 1.23, 46.91], [-5.73, 3.65, 46.87], [-0.04, 4.91, 45.5], [-2.32, 1.53, 45.38], [-0.69, 2.37, 44.79], [-1.33, -0.25, 44.75], [-0.49, 5.91, 44.1], [-5.23, 2.85, 43.74], [-2.59, 1.99, 43.2], [-0.91, 2.63, 42.84], [-0.1, 1.4, 42.19], [-0.74, 6.16, 42.14], [-5.5, 3.31, 41.56], [-1.39, 3.62, 41.44], [-2.09, 1.19, 40.06], [-5.71, 3.62, 40.03], [-0.01, 4.9, 38.66], [-2.29, 1.51, 38.55], [-0.67, 2.38, 37.97], [-1.32, -0.21, 37.87], [-0.55, 5.86, 37.3], [-5.2, 2.82, 36.89], [-2.56, 1.96, 36.32], [-0.9, 2.56, 36.03], [-0.1, 1.29, 35.45], [-0.68, 6.07, 35.35], [-5.43, 3.2, 34.79], [-1.33, 3.55, 34.56], [-5.81, 3.6, 33.28], [-5.35, -0.6, 53.71], [-3.28, 3.14, 52.32], [-5.56, -0.25, 52.21], [-3.92, 0.61, 51.62], [-4.54, -1.96, 51.54], [-3.73, 4.15, 50.94], [-2.09, 4.75, 50.6], [-5.8, 0.19, 49.99], [-4.15, 0.79, 49.66], [-3.34, -0.48, 49.08], [-3.96, 4.33, 48.98], [-2.34, 5.18, 48.39], [-4.61, 1.81, 48.28], [-5.31, -0.62, 46.91], [-2.53, 5.49, 46.87], [-3.23, 3.06, 45.5], [-5.51, -0.32, 45.38], [-3.88, 0.52, 44.79], [-4.52, -2.1, 44.75], [-3.69, 4.07, 44.1], [-2.03, 4.69, 43.74], [-5.78, 0.14, 43.2], [-4.11, 0.78, 42.84], [-3.29, -0.44, 42.19], [-3.93, 4.31, 42.14], [-2.3, 5.16, 41.56], [-4.59, 1.78, 41.44], [-5.29, -0.65, 40.06], [-2.51, 5.46, 40.03], [-3.21, 3.07, 38.65], [-5.48, -0.34, 38.55], [-3.87, 0.53, 37.97], [-4.51, -2.06, 37.85], [-3.75, 4.01, 37.28], [-2.01, 4.66, 36.89], [-5.75, 0.1, 36.32], [-4.09, 0.71, 36.03], [-3.28, -0.55, 35.45], [-3.89, 4.24, 35.28], [-2.21, 5.06, 34.79], [-4.54, 1.7, 34.56], [-2.37, 5.59, 33.3]], "relaxed_positions_A": [[-4.26, 2.46, 6.77], [-2.12, 1.23, 8.47], [-4.26, 0.0, 10.48], [-4.26, 2.46, 12.14], [-2.13, 1.23, 13.83], [-2.13, 3.69, 15.83], [-4.26, 2.46, 17.53], [-2.13, 1.23, 20.49], [-4.26, 0.0, 22.19], [-4.26, 2.46, 24.2], [-2.13, 1.23, 25.89], [-2.14, 3.7, 27.52], [-4.27, 2.43, 29.6], [-2.14, 1.24, 31.31], [-6.39, -1.23, 6.77], [-4.25, 4.92, 8.47], [-6.39, -3.69, 10.48], [-6.39, -1.23, 12.14], [-4.26, 4.92, 13.83], [-4.26, 0.0, 15.83], [-6.39, -1.23, 17.53], [-4.26, -2.46, 20.49], [-6.39, -3.69, 22.19], [-6.39, -1.23, 24.2], [-4.26, -2.46, 25.89], [-4.26, -0.0, 27.54], [-0.03, 2.46, 29.57], [-4.28, -2.43, 31.2], [-2.13, 6.15, 6.77], [-6.38, 1.23, 8.47], [-2.13, 3.69, 10.48], [-2.13, 6.15, 12.14], [0.0, 4.92, 13.83], [0.0, 7.38, 15.83], [-2.13, 6.15, 17.53], [0.0, 4.92, 20.49], [-2.13, 3.69, 22.19], [-2.13, -1.23, 24.2], [0.0, 4.92, 25.89], [-6.38, 3.68, 27.51], [-2.14, -1.23, 29.61], [-6.38, 1.18, 31.27], [-2.15, 1.22, 53.72], [-0.08, 4.96, 52.33], [-2.35, 1.57, 52.21], [-0.72, 2.43, 51.63], [-1.34, -0.15, 51.55], [-0.53, 5.97, 50.95], [-5.27, 2.88, 50.61], [-2.6, 2.0, 50.0], [-0.95, 2.6, 49.67], [-0.13, 1.33, 49.09], [-0.76, 6.14, 48.99], [-5.52, 3.31, 48.4], [-1.4, 3.63, 48.29], [-2.1, 1.2, 46.92], [-5.72, 3.62, 46.88], [-0.03, 4.88, 45.51], [-2.31, 1.5, 45.39], [-0.68, 2.34, 44.8], [-1.32, -0.28, 44.76], [-0.48, 5.88, 44.11], [-5.22, 2.82, 43.75], [-2.58, 1.96, 43.21], [-0.91, 2.6, 42.85], [-0.09, 1.38, 42.2], [-0.73, 6.13, 42.15], [-5.49, 3.28, 41.57], [-1.39, 3.6, 41.45], [-2.08, 1.17, 40.07], [-5.7, 3.59, 40.03], [-0.0, 4.89, 38.67], [-2.27, 1.47, 38.56], [-0.67, 2.37, 37.99], [-1.31, -0.23, 37.89], [-0.56, 5.83, 37.32], [-5.18, 2.8, 36.89], [-2.57, 1.98, 36.35], [-0.9, 2.59, 36.03], [-0.09, 1.31, 35.45], [-0.69, 6.09, 35.36], [-5.45, 3.24, 34.79], [-1.34, 3.56, 34.58], [-5.81, 3.6, 33.28], [-5.34, -0.62, 53.72], [-3.27, 3.11, 52.33], [-5.55, -0.27, 52.21], [-3.91, 0.58, 51.63], [-4.53, -1.99, 51.55], [-3.73, 4.12, 50.95], [-2.08, 4.73, 50.61], [-5.79, 0.16, 50.0], [-4.14, 0.76, 49.67], [-3.33, -0.51, 49.09], [-3.96, 4.3, 48.99], [-2.33, 5.15, 48.4], [-4.6, 1.78, 48.29], [-5.3, -0.64, 46.92], [-2.52, 5.47, 46.88], [-3.22, 3.03, 45.51], [-5.5, -0.34, 45.39], [-3.88, 0.5, 44.8], [-4.51, -2.13, 44.76], [-3.68, 4.04, 44.11], [-2.03, 4.66, 43.75], [-5.77, 0.12, 43.21], [-4.1, 0.75, 42.85], [-3.28, -0.47, 42.2], [-3.92, 4.29, 42.15], [-2.3, 5.13, 41.57], [-4.58, 1.75, 41.45], [-5.28, -0.68, 40.07], [-2.5, 5.43, 40.03], [-3.2, 3.05, 38.66], [-5.46, -0.38, 38.55], [-3.86, 0.52, 37.99], [-4.51, -2.08, 37.87], [-3.75, 3.98, 37.3], [-1.99, 4.65, 36.89], [-5.76, 0.13, 36.35], [-4.1, 0.74, 36.03], [-3.29, -0.53, 35.45], [-3.89, 4.25, 35.29], [-2.23, 5.1, 34.79], [-4.55, 1.71, 34.57], [-2.36, 5.6, 33.29]], "largest_force_eV_per_A": 0.023}, "notes_on_the_results": {"warnings": ["Spin–orbit coupling may close or invert GeSb₂Te₄'s gap, so its edges may be out by a few tenths of an eV.", "In r²SCAN's narrower gaps the two crystals' bands overlap, so charge that passes between them may make the offsets too small.", "The comparison with measurements had no search of the whole zone, and took every spin–orbit shift from r²SCAN, so it doesn't test how the edges of GeSb₂Te₄ are found here."]}, "run_times": ["structure search with the learned potential PET-MAD and D3 (126 atoms): 309 s on 16 vCPUs (AMD EPYC).", "r²SCAN+rVV10 potentials and edges of a bulk crystal in our DFT code, 2 runs (7 to 14 atoms): 6 to 18 s each on 16 vCPUs (AMD EPYC, Intel Xeon).", "HSE06 band edges of a bulk crystal in our DFT code, 2 runs (7 to 14 atoms): 11 to 31 s each on 16 vCPUs (AMD EPYC).", "r²SCAN+rVV10 relaxation of a slab in our DFT code, 3 runs (42 to 126 atoms): 52 to 752 s each on 16 vCPUs (AMD EPYC).", "r²SCAN+rVV10 single point of a slab in our DFT code, 3 runs (42 to 126 atoms): 38 to 240 s each on 16 vCPUs (AMD EPYC).", "HSE06 band edges of GeSb₂Te₄, at listed points and over the zone, in our DFT code (7 atoms): 35 s on 16 vCPUs (Intel Xeon).", "HSE06 band edges of GeSb₂Te₄ over the zone, without and with spin–orbit coupling, each started from r²SCAN, in our DFT code (7 atoms): 131 s on 16 vCPUs (Intel Xeon).", "HSE06 band edges of V₂O₅, at listed points and over the zone, in our DFT code (14 atoms): 12 s on 16 vCPUs (AMD EPYC)."]}